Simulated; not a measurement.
{"series": "Diffusion of Zr along grain boundaries of Ru (hcp)", "what_changes": "the boundary", "about": "These values are gathered from the members' own records, and the series may have further members that aren't given here. A pair of members is compared in the methods that have both. The methods disagree on it if two put it in opposite orders, each by more than any stated margin, and it's otherwise too close to tell if one is within that margin. Signs are counted likewise. A percentage is null where the mean size is within the margin. Agreement between methods doesn't show that they're right.", "quantities": [{"quantity": "activation energy in the easiest direction, in eV", "methods_and_checks": ["r²SCAN forms and saddles in the DFT code, from a learned potential's search, with the other methods as single points on those structures, scaled to their own lattices. They're at 0 K, with one defect in a small periodic cell. Each activation energy counts from the lowest state in its own cell, so a boundary that binds the mover can have a higher one than the crystal and still carry more. H, B, C, N and O were made to travel only as interstitials. This sort missed its lab check, of activation energies in metals. Differences between guests in one metal were off by 0.41 eV, or 148% of their measured size. Differences between metals' self-diffusion were off by 0.50 eV, or 54% of their measured size. Most guests' measurements are of the triple product, which includes segregation, and were compared with the route's top over the guest in the perfect crystal. The median of three of our higher-energy boundaries stood for a polycrystal. Each was taken in its easiest direction, though a real polycrystal needs the harder ones too."], "members": [{"member": "Σ13 (31-40)[0001] symmetric tilt boundary", "r²SCAN": 3.42, "PBEsol": 3.71, "RPBE": 3.25}, {"member": "(10-11)[1-210] symmetric tilt boundary", "r²SCAN": 3.71, "PBEsol": 3.94, "RPBE": 3.47}, {"member": "(11-22)[1-100] symmetric tilt boundary", "r²SCAN": 3.66, "PBEsol": 3.84, "RPBE": 3.41}, {"member": "(10-13)[1-210] symmetric tilt boundary", "r²SCAN": 3.58, "PBEsol": 3.78, "RPBE": 3.36}, {"member": "(10-12)[1-210] symmetric tilt boundary", "r²SCAN": 3.66, "PBEsol": 3.88, "RPBE": 3.42}, {"member": "(11-21)[1-100] symmetric tilt boundary", "r²SCAN": 3.19, "PBEsol": 3.41, "RPBE": 2.97}, {"member": "(20-21)[1-210] symmetric tilt boundary", "r²SCAN": 3.45, "PBEsol": 3.64, "RPBE": 3.23}, {"member": "Σ7 (21-30)[0001] symmetric tilt boundary", "note": "For Zr in place of Ru, with one Ru vacancy, at the boundary: its highest hop along [0001] moves 4 atoms at once, by 8.6 Å in all, in a cell only 8.3 Å wide, so its barrier may depend on that width. For Zr as an interstitial, or on a site beside an interstitial Ru atom, at the boundary: in this narrow cell it can travel through its periodic image, by a closed row of displaced atoms or by leaving a part of itself behind, which is no lone defect's route. Such forms, and the hops whose proposed paths do so, were set aside. ", "r²SCAN": 3.76, "PBEsol": 4.02, "RPBE": 3.56}, {"member": "(11-23)[1-100] symmetric tilt boundary", "r²SCAN": 3.25, "PBEsol": 3.43, "RPBE": 3.03}, {"member": "(21-31) twin boundary", "r²SCAN": 3.22, "PBEsol": 3.38, "RPBE": 3.02}, {"member": "(11-24)[1-100] symmetric tilt boundary", "note": "For Zr in place of Ru, with one Ru vacancy, at the boundary: its highest hop along [1-100] moves 3 atoms at once, by 6.3 Å in all, in a cell only 8.3 Å wide, so its barrier may depend on that width.", "r²SCAN": 2.91, "PBEsol": 2.96, "RPBE": 2.67}], "agreement": {"margin": 0.05, "all methods": {"on_each_member's_sign": {"agree": 11, "disagree": 0}, "on_each_pair's_order": {"agree": 46, "disagree": 0, "too_close_to_tell": 9}}, "PBEsol against r²SCAN": {"on_each_member's_sign": {"agree": 11, "disagree": 0}, "on_each_pair's_order": {"agree": 47, "disagree": 0, "too_close_to_tell": 8}, "mean_difference": 0.198, "mean_absolute_difference_as_percent_of_the_mean_size": 5.8, "mean_absolute_difference_in_changes_between_members_as_percent_of_their_mean_size": 21.6}, "RPBE against r²SCAN": {"on_each_member's_sign": {"agree": 11, "disagree": 0}, "on_each_pair's_order": {"agree": 47, "disagree": 0, "too_close_to_tell": 8}, "mean_difference": -0.22, "mean_absolute_difference_as_percent_of_the_mean_size": 6.4, "mean_absolute_difference_in_changes_between_members_as_percent_of_their_mean_size": 8.3}}}, {"quantity": "segregation energy of the lowest state, in eV (negative where it's bound)", "methods_and_checks": ["r²SCAN forms and saddles in the DFT code, from a learned potential's search, with the other methods as single points on those structures, scaled to their own lattices. They're at 0 K, with one defect in a small periodic cell. Each activation energy counts from the lowest state in its own cell, so a boundary that binds the mover can have a higher one than the crystal and still carry more. H, B, C, N and O were made to travel only as interstitials. This sort missed its lab check, of activation energies in metals. Differences between guests in one metal were off by 0.41 eV, or 148% of their measured size. Differences between metals' self-diffusion were off by 0.50 eV, or 54% of their measured size. Most guests' measurements are of the triple product, which includes segregation, and were compared with the route's top over the guest in the perfect crystal. The median of three of our higher-energy boundaries stood for a polycrystal. Each was taken in its easiest direction, though a real polycrystal needs the harder ones too."], "members": [{"member": "Σ13 (31-40)[0001] symmetric tilt boundary", "r²SCAN": -1.81, "PBEsol": -1.88, "RPBE": -1.7}, {"member": "(10-11)[1-210] symmetric tilt boundary", "r²SCAN": -0.59, "PBEsol": -0.61, "RPBE": -0.55}, {"member": "(11-22)[1-100] symmetric tilt boundary", "r²SCAN": -0.58, "PBEsol": -0.61, "RPBE": -0.55}, {"member": "(10-13)[1-210] symmetric tilt boundary", "r²SCAN": -0.98, "PBEsol": -1.0, "RPBE": -0.91}, {"member": "(10-12)[1-210] symmetric tilt boundary", "r²SCAN": -1.01, "PBEsol": -1.05, "RPBE": -0.94}, {"member": "(11-21)[1-100] symmetric tilt boundary", "r²SCAN": -0.54, "PBEsol": -0.56, "RPBE": -0.5}, {"member": "(20-21)[1-210] symmetric tilt boundary", "r²SCAN": -0.99, "PBEsol": -1.01, "RPBE": -0.93}, {"member": "Σ7 (21-30)[0001] symmetric tilt boundary", "note": "For Zr in place of Ru, with one Ru vacancy, at the boundary: its highest hop along [0001] moves 4 atoms at once, by 8.6 Å in all, in a cell only 8.3 Å wide, so its barrier may depend on that width. For Zr as an interstitial, or on a site beside an interstitial Ru atom, at the boundary: in this narrow cell it can travel through its periodic image, by a closed row of displaced atoms or by leaving a part of itself behind, which is no lone defect's route. Such forms, and the hops whose proposed paths do so, were set aside. ", "r²SCAN": -2.17, "PBEsol": -2.24, "RPBE": -2.02}, {"member": "(11-23)[1-100] symmetric tilt boundary", "r²SCAN": -1.6, "PBEsol": -1.66, "RPBE": -1.49}, {"member": "(21-31) twin boundary", "r²SCAN": -1.29, "PBEsol": -1.34, "RPBE": -1.2}, {"member": "(11-24)[1-100] symmetric tilt boundary", "note": "For Zr in place of Ru, with one Ru vacancy, at the boundary: its highest hop along [1-100] moves 3 atoms at once, by 6.3 Å in all, in a cell only 8.3 Å wide, so its barrier may depend on that width.", "r²SCAN": -1.16, "PBEsol": -1.2, "RPBE": -1.09}], "agreement": {"margin": 0.05, "all methods": {"on_each_member's_sign": {"agree": 11, "disagree": 0}, "on_each_pair's_order": {"agree": 49, "disagree": 0, "too_close_to_tell": 6}}, "PBEsol against r²SCAN": {"on_each_member's_sign": {"agree": 11, "disagree": 0}, "on_each_pair's_order": {"agree": 49, "disagree": 0, "too_close_to_tell": 6}, "mean_difference": -0.04, "mean_absolute_difference_as_percent_of_the_mean_size": 3.5, "mean_absolute_difference_in_changes_between_members_as_percent_of_their_mean_size": 3.8}, "RPBE against r²SCAN": {"on_each_member's_sign": {"agree": 11, "disagree": 0}, "on_each_pair's_order": {"agree": 49, "disagree": 0, "too_close_to_tell": 6}, "mean_difference": 0.0764, "mean_absolute_difference_as_percent_of_the_mean_size": 6.6, "mean_absolute_difference_in_changes_between_members_as_percent_of_their_mean_size": 6.8}}}, {"quantity": "activation energy in the easiest direction less the perfect crystal's, in eV", "methods_and_checks": ["r²SCAN forms and saddles in the DFT code, from a learned potential's search, with the other methods as single points on those structures, scaled to their own lattices. They're at 0 K, with one defect in a small periodic cell. Each activation energy counts from the lowest state in its own cell, so a boundary that binds the mover can have a higher one than the crystal and still carry more. H, B, C, N and O were made to travel only as interstitials. This sort missed its lab check, of activation energies in metals. Differences between guests in one metal were off by 0.41 eV, or 148% of their measured size. Differences between metals' self-diffusion were off by 0.50 eV, or 54% of their measured size. Most guests' measurements are of the triple product, which includes segregation, and were compared with the route's top over the guest in the perfect crystal. The median of three of our higher-energy boundaries stood for a polycrystal. Each was taken in its easiest direction, though a real polycrystal needs the harder ones too."], "members": [{"member": "Σ13 (31-40)[0001] symmetric tilt boundary", "r²SCAN": -1.33, "PBEsol": -1.31, "RPBE": -1.17}, {"member": "(10-11)[1-210] symmetric tilt boundary", "r²SCAN": -1.04, "PBEsol": -1.09, "RPBE": -0.95}, {"member": "(11-22)[1-100] symmetric tilt boundary", "r²SCAN": -1.09, "PBEsol": -1.18, "RPBE": -1.02}, {"member": "(10-13)[1-210] symmetric tilt boundary", "r²SCAN": -1.17, "PBEsol": -1.24, "RPBE": -1.07}, {"member": "(10-12)[1-210] symmetric tilt boundary", "r²SCAN": -1.09, "PBEsol": -1.14, "RPBE": -1.01}, {"member": "(11-21)[1-100] symmetric tilt boundary", "r²SCAN": -1.56, "PBEsol": -1.61, "RPBE": -1.46}, {"member": "(20-21)[1-210] symmetric tilt boundary", "r²SCAN": -1.3, "PBEsol": -1.38, "RPBE": -1.2}, {"member": "Σ7 (21-30)[0001] symmetric tilt boundary", "note": "For Zr in place of Ru, with one Ru vacancy, at the boundary: its highest hop along [0001] moves 4 atoms at once, by 8.6 Å in all, in a cell only 8.3 Å wide, so its barrier may depend on that width. For Zr as an interstitial, or on a site beside an interstitial Ru atom, at the boundary: in this narrow cell it can travel through its periodic image, by a closed row of displaced atoms or by leaving a part of itself behind, which is no lone defect's route. Such forms, and the hops whose proposed paths do so, were set aside. ", "r²SCAN": -0.99, "PBEsol": -1.0, "RPBE": -0.86}, {"member": "(11-23)[1-100] symmetric tilt boundary", "r²SCAN": -1.5, "PBEsol": -1.6, "RPBE": -1.4}, {"member": "(21-31) twin boundary", "r²SCAN": -1.53, "PBEsol": -1.65, "RPBE": -1.4}, {"member": "(11-24)[1-100] symmetric tilt boundary", "note": "For Zr in place of Ru, with one Ru vacancy, at the boundary: its highest hop along [1-100] moves 3 atoms at once, by 6.3 Å in all, in a cell only 8.3 Å wide, so its barrier may depend on that width.", "r²SCAN": -1.84, "PBEsol": -2.06, "RPBE": -1.76}], "agreement": {"margin": 0.05, "all methods": {"on_each_member's_sign": {"agree": 11, "disagree": 0}, "on_each_pair's_order": {"agree": 46, "disagree": 0, "too_close_to_tell": 9}}, "PBEsol against r²SCAN": {"on_each_member's_sign": {"agree": 11, "disagree": 0}, "on_each_pair's_order": {"agree": 47, "disagree": 0, "too_close_to_tell": 8}, "mean_difference": -0.0745, "mean_absolute_difference_as_percent_of_the_mean_size": 6.0, "mean_absolute_difference_in_changes_between_members_as_percent_of_their_mean_size": 22.0}, "RPBE against r²SCAN": {"on_each_member's_sign": {"agree": 11, "disagree": 0}, "on_each_pair's_order": {"agree": 47, "disagree": 0, "too_close_to_tell": 8}, "mean_difference": 0.104, "mean_absolute_difference_as_percent_of_the_mean_size": 7.9, "mean_absolute_difference_in_changes_between_members_as_percent_of_their_mean_size": 9.5}}}, {"quantity": "activation energy of that mover's dilute flux in the easiest direction less the perfect crystal's, in eV (with the segregation energy counted)", "methods_and_checks": ["r²SCAN forms and saddles in the DFT code, from a learned potential's search, with the other methods as single points on those structures, scaled to their own lattices. They're at 0 K, with one defect in a small periodic cell. Each activation energy counts from the lowest state in its own cell, so a boundary that binds the mover can have a higher one than the crystal and still carry more. H, B, C, N and O were made to travel only as interstitials. This sort missed its lab check, of activation energies in metals. Differences between guests in one metal were off by 0.41 eV, or 148% of their measured size. Differences between metals' self-diffusion were off by 0.50 eV, or 54% of their measured size. Most guests' measurements are of the triple product, which includes segregation, and were compared with the route's top over the guest in the perfect crystal. The median of three of our higher-energy boundaries stood for a polycrystal. Each was taken in its easiest direction, though a real polycrystal needs the harder ones too."], "members": [{"member": "Σ13 (31-40)[0001] symmetric tilt boundary", "r²SCAN": -3.15, "PBEsol": -3.2, "RPBE": -2.88}, {"member": "(10-11)[1-210] symmetric tilt boundary", "r²SCAN": -1.63, "PBEsol": -1.7, "RPBE": -1.51}, {"member": "(11-22)[1-100] symmetric tilt boundary", "r²SCAN": -1.67, "PBEsol": -1.78, "RPBE": -1.57}, {"member": "(10-13)[1-210] symmetric tilt boundary", "r²SCAN": -2.15, "PBEsol": -2.24, "RPBE": -1.98}, {"member": "(10-12)[1-210] symmetric tilt boundary", "r²SCAN": -2.1, "PBEsol": -2.19, "RPBE": -1.95}, {"member": "(11-21)[1-100] symmetric tilt boundary", "r²SCAN": -2.1, "PBEsol": -2.17, "RPBE": -1.96}, {"member": "(20-21)[1-210] symmetric tilt boundary", "r²SCAN": -2.29, "PBEsol": -2.39, "RPBE": -2.13}, {"member": "Σ7 (21-30)[0001] symmetric tilt boundary", "note": "For Zr in place of Ru, with one Ru vacancy, at the boundary: its highest hop along [0001] moves 4 atoms at once, by 8.6 Å in all, in a cell only 8.3 Å wide, so its barrier may depend on that width. For Zr as an interstitial, or on a site beside an interstitial Ru atom, at the boundary: in this narrow cell it can travel through its periodic image, by a closed row of displaced atoms or by leaving a part of itself behind, which is no lone defect's route. Such forms, and the hops whose proposed paths do so, were set aside. ", "r²SCAN": -3.15, "PBEsol": -3.23, "RPBE": -2.89}, {"member": "(11-23)[1-100] symmetric tilt boundary", "r²SCAN": -3.09, "PBEsol": -3.26, "RPBE": -2.89}, {"member": "(21-31) twin boundary", "r²SCAN": -2.82, "PBEsol": -2.98, "RPBE": -2.61}, {"member": "(11-24)[1-100] symmetric tilt boundary", "note": "For Zr in place of Ru, with one Ru vacancy, at the boundary: its highest hop along [1-100] moves 3 atoms at once, by 6.3 Å in all, in a cell only 8.3 Å wide, so its barrier may depend on that width.", "r²SCAN": -3.0, "PBEsol": -3.26, "RPBE": -2.84}], "agreement": {"margin": 0.05, "all methods": {"on_each_member's_sign": {"agree": 11, "disagree": 0}, "on_each_pair's_order": {"agree": 45, "disagree": 2, "too_close_to_tell": 8}}, "PBEsol against r²SCAN": {"on_each_member's_sign": {"agree": 11, "disagree": 0}, "on_each_pair's_order": {"agree": 45, "disagree": 2, "too_close_to_tell": 8}, "mean_difference": -0.114, "mean_absolute_difference_as_percent_of_the_mean_size": 4.6, "mean_absolute_difference_in_changes_between_members_as_percent_of_their_mean_size": 9.4}, "RPBE against r²SCAN": {"on_each_member's_sign": {"agree": 11, "disagree": 0}, "on_each_pair's_order": {"agree": 45, "disagree": 0, "too_close_to_tell": 10}, "mean_difference": 0.176, "mean_absolute_difference_as_percent_of_the_mean_size": 7.1, "mean_absolute_difference_in_changes_between_members_as_percent_of_their_mean_size": 9.1}}}]}